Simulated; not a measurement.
{"formula": "Ta9NbO25", "space_group": "I-4", "property": "band gap", "method": {"name": "HSE06, without phonons or spin–orbit coupling, but for the values that name the coupling", "program": "dft"}, "notes": ["The change that spin–orbit coupling makes to the gap is from HSE06 made self-consistent with it.", "Coordinates of k are in the reciprocal axes of the conventional cell."], "values": {"band_gap_eV": 4.39, "gap_type": "indirect", "valence_top_at": "zone-boundary point k = (0.5, 0.5, 0.5)", "conduction_bottom_at": "zone-boundary point k = (0.5, 0.5, 0)", "least_direct_gap_eV": 4.43, "least_direct_gap_at": "zone-boundary point k = (0.5, 0.5, 0)", "band_gap_with_spin_orbit_eV": 4.36, "least_direct_gap_with_spin_orbit_eV": 4.41}, "structure": {"cell": {"a": 15.835, "c": 3.821}, "sites": [["Ta", "2a", 0, 0, 0], ["Ta", "8g", 0.1008, 0.22, 0.0051], ["Ta", "8g", 0.1207, 0.6795, 0.9912], ["Nb", "2c", 0, 0.5, 0.25], ["O", "2b", 0, 0, 0.5], ["O", "8g", 0.0129, 0.7217, 0.9999], ["O", "8g", 0.0507, 0.1157, 0.0031], ["O", "8g", 0.0598, 0.4221, 0.5085], ["O", "8g", 0.1124, 0.2517, 0.5048], ["O", "8g", 0.1497, 0.6606, 0.4936], ["O", "8g", 0.177, 0.7859, 0.9957]], "relaxed_in": "r²SCAN", "starting_structure": "a guess, made by putting other elements into another crystal's structure, and relaxing or resizing it with learned potentials"}, "ground_state": {"method": "r²SCAN", "program": "dft", "energy_above_hull_meV_per_atom": 0, "band_gap_eV": 3.37, "band_gap_with_spin_orbit_eV": 3.34, "magnetic_order": "none"}, "notes_on_the_results": {"on_the_method": {"known_error": "In our tests on 35 oxides of early transition metals to which it gave over 4 eV, HSE06's gap was always wider than the measured one, mostly an edge of absorption, by 1.0 eV on average."}}, "run_times": {"this_property": ["HSE06 single point with band energies, 2 runs (35 atoms, 24 k-points): 75 s (bands at 1 k-point) and 1.8 min (bands at 2 k-points) on 16 vCPUs (AMD EPYC).", "HSE06+SOC single point with band energies (35 atoms, 24 k-points, bands at 1 k-point): 21 min on 8 vCPUs (AMD EPYC).", "Together these used 3.6 vCPU-hours."]}}